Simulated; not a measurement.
{"material": "I-42d SiO₂(110) on Pm-3m CsAu(110)", "family": "junctions of semiconductors and insulators", "design": {"substrate": "CsAu", "film": "SiO2 I-42d", "fit": 1}, "method": "One abrupt interface between two stoichiometric slabs in vacuum, at 0 K, with the film strained to the substrate. Indices are on the axes of each space group's standard setting. Each crystal was relaxed beforehand in r²SCAN+rVV10 in VASP. The learned potential PET-MAD ranked its faces and endings, and with D3 chose the arrangement, and but for magnetic metals and some other magnets set the film's thinning and inner displacements and each slab's far face, which DFT holds as they are. r²SCAN+rVV10 in our DFT code (PAW, 480 eV, dipole correction) relaxed up to 6 Å on each side of the interface, and the same atoms of each slab alone, for up to three pairs of endings. The values are those of the pair with the highest work of separation less the cost of its two cuts, which is the potential's less what the bare slabs gain in DFT. Band edges are those of the unstrained bulk crystals in HSE06, plus any spin–orbit shift from r²SCAN in VASP, lined up by the atoms' potentials in each slab's middle, and followed to the interface along any field there.", "check_against_measurements": {"summary": "The valence offsets were compared with published measurements on 103 pairs, whatever face was measured, and the conduction offsets on 40, many of them derived from measured gaps. They were 0.91 and 0.93 eV off (root mean square). Half of the valence offsets were within 0.38 eV, but 19 missed by over 1 eV, and the worst by 3.9 eV. Sorted afterwards, those with a face that is said to be made neutral by a partly filled plane, or with a warning of a field, did no better than predicting no change, and those with a gap of over 6 eV were about 1.2 eV off. The work and the dipole are unchecked. About a fifth of the library was added after this comparison: most of its magnets, ordered alloys and semimetals, every crystal of over 24 atoms, and those with Pr, Nd or a noble gas.", "properties": {"valence offset": {"bar": "missed, with a mean error in a change of 0.92 eV, against a bar of 0.35 and 1.76 for predicting no change", "least_change_taken_as_resolved": "0.95 eV"}, "conduction offset": {"bar": "missed, with a mean error in a change of 0.70 eV, against a bar of 0.35 and 1.42 for predicting no change", "least_change_taken_as_resolved": "0.95 eV"}}}, "known_limit": "Our DFT code often warns that a k-mesh, which is shifted off Γ, lacks the crystal's symmetry. For 107 bulk crystals with that warning, the HSE06 gaps were within 0.1 eV of VASP's. Its effect on the slabs is untested.", "warnings": ["Nothing tests how far the two crystals would react in time, or whether this interface could be grown. Other faces, endings or oxygen contents can give very different values."], "caution": "Some of these results are doubtful; see the notes after them.", "substrate": {"formula": "CsAu", "space_group": "Pm-3m", "lattice_lengths_A": [4.21, 4.21, 4.21], "face": "(110)", "cells_in_the_ending": 1, "outer_planes_before_relaxing": "CsAu, CsAu at 3.0 Å", "on_the_relaxed_bare_face": "each element's outermost atom lies at a depth of 0.0 Å for Cs and 0.2 Å for Au", "hse06_gap_eV": 1.07, "r2scan_rvv10_gap_without_spin_orbit_coupling_eV": 1.21, "spin_orbit_coupling_included": true, "bare_ionisation_energy_eV": 3.42, "bare_electron_affinity_eV": 2.35}, "film": {"formula": "SiO2", "space_group": "I-42d", "lattice_lengths_A": [4.886, 4.886, 7.298], "face": "(110)", "cells_in_the_ending": 1, "outer_planes_before_relaxing": "O, Si at 0.5 Å, O at 1.0 Å, O at 1.7 Å", "on_the_relaxed_bare_face": "each element's outermost atom lies at a depth of 0.0 Å for O and 1.3 Å for Si", "note": "The lattice lengths are the unstrained crystal's, and the bare levels the strained film's.", "hse06_gap_eV": 7.83, "r2scan_rvv10_gap_without_spin_orbit_coupling_eV": 6.53, "spin_orbit_coupling_included": false, "bare_ionisation_energy_eV": 11.79, "bare_electron_affinity_eV": 3.97}, "fit": "5 cells of SiO₂(110) on 5 of CsAu(110), with [001] along [1-11], in 125.3 Å² and 245 atoms; the film is strained by +3.3% and −3.8% in the plane and −0.6% along its normal", "values": {"valence_offset_eV": -5.06, "conduction_offset_eV": 1.7, "work_of_separation_J_per_m2": 1.23, "shortest_distance_across_A": 2.34, "interface_dipole_eV": 3.31, "alignment": "straddling (type I), with the lower conduction edge in CsAu and the higher valence edge in CsAu"}, "standard_errors": {}, "definitions": {"valence_offset_eV": "The film's valence edge less the substrate's.", "conduction_offset_eV": "The film's conduction edge less the substrate's.", "work_of_separation_J_per_m2": "The energy to part the interface into two relaxed slabs, with the film still strained.", "shortest_distance_across_A": "The shortest distance between an atom of the substrate and one of the film.", "interface_dipole_eV": "How far joining raises the film's levels against the substrate's, from where a common vacuum level puts them."}, "search": ["the learned potential PET-MAD, with D3's dispersion, relaxed 32 placings, and has a work of separation of 1.32 J/m² for this one", "CsAu ends, before relaxing and in one cell of its face, in CsAu, CsAu at 3.0 Å", "SiO₂ ends, before relaxing and in one cell of its face, in O, Si at 0.5 Å, O at 1.0 Å, O at 1.7 Å"], "other_endings": [], "bonding": "shortest distance across 2.34 Å (Si–Au, the film's atom first); contacts within 1.17 times their covalent radii and 0.7 Å of both atoms' shortest: Si–Au 2.4 per nm² at 2.34–2.37 Å, O–Cs 13.6 per nm² at 2.70–3.53 Å", "structure": {"cell_A": [[4.21, 5.953, 0.0], [-12.629, 11.907, 0.0], [0.0, 0.0, 56.0]], "symbols": "Cs Au Cs Au Cs Au Cs Au Cs Au Cs Au Cs Au Cs Au Cs Au Cs Au Cs Au Cs Au Cs Au Cs Au Cs Au Cs Au Cs Au Cs Au Cs Au Cs Au Cs Au Cs Au Cs Au Cs Au Cs Au Cs Au Cs Au Cs Au Cs Au Cs Au Cs Au Cs Au Cs Au Cs Au Cs Au Cs Au Cs Au Cs Au Cs Au Cs Au O Si O O Si O O Si O O Si O O Si O O Si O O Si O O Si O O Si O O Si O O Si O O Si O O Si O O Si O O Si O O Si O O Si O O Si O O Si O O Si O O Si O O Si O O Si O O Si O O Si O O Si O O Si O O Si O O Si O O Si O O Si O O Si O O Si O O Si O O Si O O Si O O Si O O Si O O Si O O Si O O Si O O Si O O Si O O Si O O Si O O Si O O Si O O Si O O Si O O Si O O Si O O Si O O Si O O Si O O Si O", "substrate_atoms": 80, "positions_from_the_learned_potential_A": [[-8.42, 14.88, 7.37], [-6.32, 11.91, 7.55], [-8.42, 11.91, 10.42], [-6.32, 14.89, 10.32], [-8.42, 14.88, 13.34], [-6.31, 11.91, 13.34], [-8.42, 11.91, 16.32], [-6.31, 14.88, 16.32], [-8.42, 14.88, 19.29], [-6.31, 11.91, 19.29], [-8.42, 11.91, 22.27], [-6.31, 14.88, 22.27], [-8.57, 14.52, 25.31], [-6.48, 11.43, 25.07], [-8.84, 10.64, 28.01], [-6.03, 12.85, 27.3], [-4.21, 8.93, 7.37], [-2.11, 5.95, 7.55], [-4.21, 5.95, 10.42], [-2.11, 8.93, 10.32], [-4.21, 8.93, 13.34], [-2.1, 5.95, 13.34], [-4.21, 5.95, 16.32], [-2.1, 8.93, 16.32], [-4.21, 8.93, 19.29], [-2.1, 5.95, 19.29], [-4.21, 5.95, 22.27], [-2.1, 8.93, 22.27], [-4.42, 8.54, 26.17], [-1.69, 6.34, 26.32], [-3.12, 5.42, 29.81], [-1.32, 7.92, 28.53], [-8.42, 8.93, 7.37], [-2.11, 11.91, 7.55], [-4.21, 11.91, 10.42], [-6.32, 8.93, 10.32], [-8.42, 8.93, 13.34], [-6.31, 5.95, 13.34], [-4.21, 11.91, 16.32], [-6.31, 8.93, 16.32], [-8.42, 8.93, 19.29], [-6.31, 5.95, 19.29], [-4.21, 11.91, 22.27], [-6.31, 8.93, 22.27], [-8.37, 8.47, 25.03], [-2.21, 11.49, 25.07], [-4.19, 10.12, 29.82], [-4.2, 13.35, 29.17], [0.0, 2.98, 7.37], [-10.53, 11.91, 7.55], [-0.0, 0.0, 10.42], [2.1, 2.98, 10.32], [-0.0, 2.98, 13.34], [-10.52, 11.91, 13.34], [0.0, 0.0, 16.32], [2.1, 2.98, 16.32], [-0.0, 2.98, 19.29], [-10.52, 11.91, 19.29], [0.0, 0.0, 22.27], [2.1, 2.98, 22.27], [0.06, 3.57, 25.27], [-10.52, 11.21, 24.9], [-8.49, 15.26, 29.16], [-11.56, 12.73, 26.9], [0.0, 8.93, 7.37], [2.1, 5.95, 7.55], [-0.0, 5.95, 10.42], [-2.11, 2.98, 10.32], [-0.0, 8.93, 13.34], [2.1, 5.95, 13.34], [-0.0, 5.95, 16.32], [-2.1, 2.98, 16.32], [-0.0, 8.93, 19.29], [2.1, 5.95, 19.29], [-0.0, 5.95, 22.27], [-2.1, 2.98, 22.27], [0.22, 9.1, 25.41], [2.49, 6.21, 25.34], [2.04, 6.61, 29.09], [0.62, 2.63, 28.83], [-4.5, 11.84, 48.63], [-4.08, 10.66, 47.78], [-2.59, 10.29, 47.31], [-5.06, 9.65, 47.01], [-6.52, 9.67, 46.31], [-6.07, 6.41, 45.87], [-1.41, 9.98, 44.96], [-6.83, 12.07, 44.53], [-5.3, 12.09, 44.01], [-6.99, 6.74, 43.4], [-4.31, 12.66, 42.87], [-3.96, 9.36, 42.43], [-4.38, 11.74, 41.54], [-3.88, 10.28, 41.1], [-2.36, 10.32, 40.58], [-4.88, 9.72, 39.96], [-6.41, 9.68, 39.44], [-6.06, 6.39, 39.0], [-1.44, 9.96, 38.11], [-6.83, 12.06, 37.67], [-5.3, 12.1, 37.15], [-6.99, 6.74, 36.53], [-4.31, 12.66, 36.0], [-3.92, 9.38, 35.53], [-4.41, 11.8, 34.65], [-3.89, 10.32, 34.23], [-2.41, 10.4, 33.58], [-4.88, 9.76, 33.08], [-6.44, 9.74, 32.67], [-6.34, 6.36, 31.72], [-1.44, 9.92, 31.15], [-7.57, 12.03, 31.15], [-7.05, 11.6, 29.77], [-3.66, 7.07, 48.63], [-3.24, 5.9, 47.78], [-1.75, 5.53, 47.31], [-4.22, 4.88, 47.01], [-1.47, 10.86, 46.31], [-1.02, 7.6, 45.87], [-0.57, 5.22, 44.96], [-5.99, 7.31, 44.53], [-4.46, 7.33, 44.01], [-1.93, 7.93, 43.4], [-3.46, 7.89, 42.87], [-3.11, 4.6, 42.43], [-3.54, 6.98, 41.54], [-3.04, 5.51, 41.1], [-1.51, 5.55, 40.58], [-4.04, 4.96, 39.96], [-1.36, 10.87, 39.44], [-1.01, 7.58, 39.0], [-0.59, 5.19, 38.11], [-5.99, 7.3, 37.67], [-4.46, 7.34, 37.15], [-1.93, 7.93, 36.53], [-3.46, 7.89, 36.0], [-3.12, 4.58, 35.44], [-3.46, 6.99, 34.65], [-3.12, 5.52, 34.12], [-1.67, 5.4, 33.38], [-4.21, 5.2, 32.96], [-1.5, 10.99, 32.38], [-1.22, 7.42, 31.8], [-0.31, 5.15, 31.03], [-6.45, 7.49, 30.47], [-5.2, 7.46, 29.51], [1.39, 8.26, 48.63], [1.81, 7.09, 47.78], [3.3, 6.72, 47.31], [0.83, 6.08, 47.01], [-0.62, 6.1, 46.31], [-0.18, 2.84, 45.87], [0.27, 0.46, 44.96], [-0.94, 8.5, 44.53], [0.59, 8.52, 44.01], [-1.09, 3.17, 43.4], [-2.62, 3.13, 42.87], [1.94, 5.79, 42.43], [1.51, 8.17, 41.54], [2.01, 6.7, 41.1], [-0.67, 0.79, 40.58], [1.01, 6.15, 39.96], [-0.52, 6.11, 39.44], [-0.17, 2.81, 39.0], [0.25, 0.43, 38.11], [-0.94, 8.49, 37.67], [0.59, 8.53, 37.15], [-1.09, 3.17, 36.53], [-2.62, 3.13, 36.0], [2.01, 5.78, 35.48], [1.53, 8.18, 34.66], [1.91, 6.72, 34.18], [-0.83, 0.82, 33.44], [0.83, 6.22, 33.12], [-0.59, 6.05, 32.37], [0.19, 2.97, 32.14], [-11.93, 12.38, 31.26], [-0.66, 8.53, 30.71], [0.91, 8.61, 30.66], [2.23, 3.5, 48.63], [-9.98, 14.24, 47.78], [-8.49, 13.86, 47.31], [-10.96, 13.22, 47.01], [0.22, 1.34, 46.31], [-7.76, 15.93, 45.87], [-7.31, 13.56, 44.96], [-0.1, 3.74, 44.53], [1.44, 3.75, 44.01], [-8.67, 16.27, 43.4], [2.43, 4.32, 42.87], [-9.85, 12.94, 42.43], [2.35, 3.41, 41.54], [-9.78, 13.85, 41.1], [-8.25, 13.89, 40.58], [-10.77, 13.29, 39.96], [0.33, 1.34, 39.44], [-7.74, 15.91, 39.0], [-7.33, 13.53, 38.11], [-0.1, 3.73, 37.67], [1.43, 3.77, 37.15], [-8.67, 16.27, 36.53], [2.43, 4.32, 36.0], [-9.78, 12.96, 35.57], [2.26, 3.38, 34.66], [-9.72, 13.89, 34.28], [-8.25, 14.13, 33.7], [-10.76, 12.99, 33.19], [0.26, 1.45, 32.5], [-7.0, 16.16, 32.34], [-7.37, 13.67, 31.39], [0.74, 3.88, 30.81], [2.27, 4.25, 30.93], [-9.56, 10.64, 48.63], [-9.13, 9.47, 47.78], [-7.64, 9.1, 47.31], [-5.9, 14.41, 47.01], [-7.36, 14.43, 46.31], [-6.92, 11.17, 45.87], [-6.46, 8.79, 44.96], [-7.67, 16.84, 44.53], [-10.35, 10.9, 44.01], [-7.83, 11.5, 43.4], [-9.36, 11.47, 42.87], [-4.8, 14.13, 42.43], [-9.43, 10.55, 41.54], [-8.94, 9.08, 41.1], [-7.41, 9.12, 40.58], [-5.72, 14.48, 39.96], [-7.25, 14.44, 39.44], [-6.9, 11.15, 39.0], [-6.49, 8.77, 38.11], [-7.67, 16.82, 37.67], [-10.35, 10.91, 37.15], [-7.83, 11.5, 36.53], [-9.36, 11.47, 36.0], [-4.75, 14.19, 35.72], [-9.42, 10.58, 34.63], [-8.85, 9.07, 34.36], [-7.33, 9.09, 33.85], [-5.59, 14.28, 33.28], [-7.06, 14.55, 32.69], [-6.95, 11.27, 32.44], [-6.56, 8.92, 31.31], [-10.65, 11.67, 31.99], [-9.25, 11.78, 31.29]], "relaxed_positions_A": [[-8.42, 14.88, 7.37], [-6.32, 11.91, 7.55], [-8.42, 11.91, 10.42], [-6.32, 14.89, 10.32], [-8.42, 14.88, 13.34], [-6.31, 11.91, 13.34], [-8.42, 11.91, 16.32], [-6.31, 14.88, 16.32], [-8.42, 14.88, 19.29], [-6.31, 11.91, 19.29], [-8.42, 11.91, 22.27], [-6.31, 14.88, 22.27], [-8.63, 14.36, 25.23], [-6.42, 11.43, 25.19], [-8.86, 10.71, 27.93], [-6.12, 13.11, 27.37], [-4.21, 8.93, 7.37], [-2.11, 5.95, 7.55], [-4.21, 5.95, 10.42], [-2.11, 8.93, 10.32], [-4.21, 8.93, 13.34], [-2.1, 5.95, 13.34], [-4.21, 5.95, 16.32], [-2.1, 8.93, 16.32], [-4.21, 8.93, 19.29], [-2.1, 5.95, 19.29], [-4.21, 5.95, 22.27], [-2.1, 8.93, 22.27], [-4.54, 8.46, 26.07], [-1.74, 6.38, 26.27], [-3.15, 5.37, 29.63], [-1.3, 7.88, 28.51], [-8.42, 8.93, 7.37], [-2.11, 11.91, 7.55], [-4.21, 11.91, 10.42], [-6.32, 8.93, 10.32], [-8.42, 8.93, 13.34], [-6.31, 5.95, 13.34], [-4.21, 11.91, 16.32], [-6.31, 8.93, 16.32], [-8.42, 8.93, 19.29], [-6.31, 5.95, 19.29], [-4.21, 11.91, 22.27], [-6.31, 8.93, 22.27], [-8.36, 8.41, 25.02], [-2.23, 11.36, 25.16], [-4.22, 10.14, 29.63], [-4.28, 13.42, 29.24], [0.0, 2.98, 7.37], [-10.53, 11.91, 7.55], [-0.0, 0.0, 10.42], [2.1, 2.98, 10.32], [0.0, 2.98, 13.34], [-10.52, 11.91, 13.34], [0.0, 0.0, 16.32], [2.1, 2.98, 16.32], [0.0, 2.98, 19.29], [-10.52, 11.91, 19.29], [0.0, 0.0, 22.27], [2.1, 2.98, 22.27], [0.12, 3.52, 25.28], [-10.7, 11.12, 24.9], [-8.49, 15.36, 29.07], [-11.66, 12.68, 26.92], [0.0, 8.93, 7.37], [2.1, 5.95, 7.55], [-0.0, 5.95, 10.42], [-2.11, 2.98, 10.32], [0.0, 8.93, 13.34], [2.1, 5.95, 13.34], [0.0, 5.95, 16.32], [-2.1, 2.98, 16.32], [0.0, 8.93, 19.29], [2.1, 5.95, 19.29], [0.0, 5.95, 22.27], [-2.1, 2.98, 22.27], [0.3, 9.04, 25.38], [2.77, 6.05, 25.52], [2.05, 6.64, 29.1], [0.67, 2.59, 28.83], [-4.47, 11.86, 48.57], [-4.05, 10.69, 47.71], [-2.56, 10.32, 47.25], [-5.03, 9.67, 46.94], [-6.48, 9.69, 46.24], [-6.04, 6.43, 45.8], [-1.38, 10.01, 44.89], [-6.8, 12.1, 44.47], [-5.27, 12.11, 43.95], [-6.95, 6.76, 43.33], [-4.27, 12.68, 42.8], [-3.92, 9.39, 42.37], [-4.35, 11.77, 41.47], [-3.85, 10.3, 41.04], [-2.32, 10.34, 40.51], [-4.85, 9.74, 39.89], [-6.38, 9.7, 39.37], [-6.03, 6.41, 38.93], [-1.4, 9.98, 38.04], [-6.8, 12.08, 37.6], [-5.27, 12.12, 37.08], [-6.95, 6.76, 36.46], [-4.27, 12.68, 35.94], [-3.89, 9.41, 35.52], [-4.36, 11.81, 34.6], [-3.87, 10.32, 34.18], [-2.39, 10.38, 33.55], [-4.89, 9.76, 33.08], [-6.44, 9.75, 32.63], [-6.38, 6.37, 31.75], [-1.44, 9.92, 31.1], [-7.54, 12.01, 31.09], [-7.01, 11.51, 29.73], [-3.63, 7.1, 48.57], [-3.21, 5.92, 47.71], [-1.72, 5.55, 47.25], [-4.19, 4.91, 46.94], [-1.43, 10.88, 46.24], [-0.99, 7.62, 45.8], [-0.54, 5.24, 44.89], [-5.96, 7.33, 44.47], [-4.42, 7.35, 43.95], [-1.9, 7.95, 43.33], [-3.43, 7.92, 42.8], [-3.08, 4.62, 42.37], [-3.51, 7.0, 41.47], [-3.01, 5.54, 41.04], [-1.48, 5.58, 40.51], [-4.0, 4.98, 39.89], [-1.32, 10.89, 39.37], [-0.97, 7.6, 38.93], [-0.56, 5.22, 38.04], [-5.96, 7.32, 37.6], [-4.43, 7.36, 37.08], [-1.9, 7.95, 36.46], [-3.43, 7.92, 35.94], [-3.11, 4.6, 35.41], [-3.45, 7.02, 34.6], [-3.11, 5.53, 34.06], [-1.66, 5.4, 33.36], [-4.22, 5.19, 32.95], [-1.51, 10.98, 32.33], [-1.26, 7.43, 31.79], [-0.28, 5.16, 31.0], [-6.49, 7.46, 30.45], [-5.2, 7.41, 29.53], [1.42, 8.29, 48.57], [1.85, 7.12, 47.71], [3.34, 6.74, 47.25], [0.87, 6.1, 46.94], [-0.59, 6.12, 46.24], [-0.15, 2.86, 45.8], [0.31, 0.48, 44.89], [-0.9, 8.52, 44.47], [0.63, 8.54, 43.95], [-1.06, 3.19, 43.33], [-2.59, 3.15, 42.8], [1.97, 5.81, 42.37], [1.55, 8.19, 41.47], [2.04, 6.73, 41.04], [-0.64, 0.81, 40.51], [1.05, 6.17, 39.89], [-0.48, 6.13, 39.37], [-0.13, 2.84, 38.93], [0.28, 0.45, 38.04], [-0.9, 8.51, 37.6], [0.63, 8.55, 37.08], [-1.06, 3.19, 36.46], [-2.59, 3.15, 35.94], [2.03, 5.81, 35.45], [1.57, 8.2, 34.61], [1.92, 6.72, 34.11], [-0.81, 0.79, 33.41], [0.8, 6.21, 33.12], [-0.6, 6.05, 32.32], [0.15, 2.97, 32.13], [-11.93, 12.37, 31.21], [-0.65, 8.52, 30.7], [0.92, 8.62, 30.72], [2.27, 3.52, 48.57], [-9.94, 14.26, 47.71], [-8.45, 13.89, 47.25], [-10.92, 13.24, 46.94], [0.25, 1.36, 46.24], [-7.72, 15.96, 45.8], [-7.27, 13.58, 44.89], [-0.06, 3.76, 44.47], [1.47, 3.78, 43.95], [-8.64, 16.29, 43.33], [2.46, 4.34, 42.8], [-9.82, 12.96, 42.37], [2.39, 3.43, 41.47], [-9.74, 13.87, 41.04], [-8.22, 13.91, 40.51], [-10.74, 13.31, 39.89], [0.36, 1.37, 39.37], [-7.71, 15.93, 38.93], [-7.29, 13.55, 38.04], [-0.06, 3.75, 37.6], [1.47, 3.79, 37.08], [-8.64, 16.29, 36.46], [2.46, 4.34, 35.94], [-9.74, 12.99, 35.53], [2.27, 3.39, 34.62], [-9.73, 13.89, 34.21], [-8.26, 14.15, 33.62], [-10.75, 12.98, 33.15], [0.25, 1.45, 32.44], [-6.98, 16.15, 32.27], [-7.33, 13.65, 31.31], [0.78, 3.87, 30.8], [2.29, 4.25, 31.06], [-9.52, 10.67, 48.57], [-9.1, 9.5, 47.71], [-7.61, 9.12, 47.25], [-5.87, 14.43, 46.94], [-7.33, 14.46, 46.24], [-6.88, 11.19, 45.8], [-6.43, 8.82, 44.89], [-7.64, 16.86, 44.47], [-10.32, 10.92, 43.95], [-7.79, 11.53, 43.33], [-9.32, 11.49, 42.8], [-4.76, 14.15, 42.37], [-9.4, 10.58, 41.47], [-8.9, 9.11, 41.04], [-7.37, 9.15, 40.51], [-5.69, 14.5, 39.89], [-7.22, 14.47, 39.37], [-6.87, 11.17, 38.93], [-6.45, 8.79, 38.04], [-7.64, 16.85, 37.6], [-10.32, 10.93, 37.08], [-7.79, 11.53, 36.46], [-9.32, 11.49, 35.94], [-4.74, 14.21, 35.69], [-9.41, 10.58, 34.59], [-8.85, 9.06, 34.31], [-7.33, 9.1, 33.82], [-5.61, 14.27, 33.26], [-7.05, 14.55, 32.61], [-6.96, 11.28, 32.44], [-6.54, 8.92, 31.29], [-10.64, 11.66, 31.91], [-9.22, 11.79, 31.24]], "largest_force_eV_per_A": 0.047}, "notes_on_the_results": {"warnings": ["Alone, the slab of SiO₂ has states deep in its gap, as a face that isn't fully reconstructed does. Its bare levels, the dipole and the work may therefore be far from a real surface's, and so may the line-up where the crystals hardly bond.", "The joined cell has rearranged, moving an atom of Au in CsAu by 2.9 Å and an atom of O in SiO₂ by 1.9 Å, and another search could end elsewhere.", "The crystals have begun to react or mix, and the values include that. These atoms have lost at least half of their shortest bonds to their own crystal, and are bonded to the other: 2 Cs of CsAu (from Au to O).", "Alone, the slab of SiO₂ has rearranged, moving an atom of O by 2.4 Å. Its bare levels are that slab's, and the work is measured against it."]}, "run_times": ["structure search with the learned potential PET-MAD and D3 (245 atoms): 974 s on 16 vCPUs (AMD EPYC).", "r²SCAN+rVV10 potentials and edges of a bulk crystal in our DFT code, 2 runs (2 to 6 atoms): 4 to 6 s each on 16 vCPUs (AMD EPYC).", "HSE06 band edges of a bulk crystal in our DFT code, 2 runs (2 to 6 atoms): 5 to 8 s each on 16 vCPUs (AMD EPYC).", "r²SCAN+rVV10 relaxation of a slab in our DFT code, 3 runs (80 to 245 atoms): 82 to 968 s each on 16 vCPUs (Intel Xeon).", "r²SCAN+rVV10 single point of a slab in our DFT code (245 atoms): 337 s on 60 vCPUs (Intel Xeon).", "r²SCAN+rVV10 single point of a slab in our DFT code, 2 runs (80 to 165 atoms): 132 to 225 s each on 16 vCPUs (Intel Xeon)."]}